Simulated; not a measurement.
{"material": "amorphous Al₅₉Si₄₁ oxide", "family": "silicate, aluminate and oxynitride glasses", "design": {"Al": 59, "Mg": 0, "Sr": 0, "La": 0, "Y": 0, "Sc": 0, "Ta": 0, "Ti": 0, "nitrogen": 0}, "nominal_atomic_percent": {"Al": 21.81, "Si": 15.16, "O": 63.03}, "method": "One small cell of this glass, which a learned potential quenched from the melt. r²SCAN in the DFT code relaxed the atoms without spin, in a cell whose volume the potential had set, and HSE06 was run on the result. A gap lies between a cell's highest filled and lowest empty levels at Γ, so tail and defect states count. The formation energy is from the elements' crystals and O₂ and N₂ molecules, with no correction. The quench is many orders of magnitude faster than any real melt's, and the glass has no hydrogen or pores, so a deposited film may be denser or lighter. This composition may crystallise or unmix when it is really melted.", "check_against_measurements": "None of these values has been checked against measurements.", "atoms_in_the_cell": {"Al": 18, "O": 51, "Si": 12}, "shows_crystalline_order": false, "formation_energy_ev_per_atom": -3.006, "r2scan_gap_ev": 4.518, "hse06_gap_ev": 5.617, "relaxation": {"converged": true, "steps": 6, "energy_change_ev": -0.082, "largest_force_left_ev_per_angstrom": 0.019}, "structure_from_the_learned_potential": {"cubic_cell_side_angstrom": 10.167, "positions_angstrom": {"Al": [[5.515, 5.342, 5.141], [8.928, 2.375, 8.93], [7.383, 7.382, 6.696], [8.465, 9.616, 7.746], [8.596, 9.518, 0.664], [5.391, 10.113, 0.51], [5.756, 7.722, 1.482], [0.646, 8.38, 2.608], [0.164, 7.702, 9.678], [1.87, 5.436, 2.188], [5.2, 9.725, 7.428], [8.583, 1.797, 5.95], [5.602, 1.092, 5.156], [1.943, 2.93, 3.867], [2.233, 6.424, 4.572], [9.987, 0.74, 3.444], [9.51, 3.977, 2.687], [2.298, 0.862, 1.586]], "O": [[7.297, 1.176, 5.062], [3.96, 8.699, 8.038], [9.783, 8.673, 3.996], [1.93, 7.651, 9.535], [0.278, 2.503, 3.276], [0.444, 2.72, 9.036], [5.94, 6.023, 1.332], [5.12, 9.508, 5.502], [3.719, 7.265, 4.895], [6.868, 8.999, 0.768], [9.96, 0.882, 5.258], [4.602, 5.178, 6.598], [8.265, 1.291, 0.048], [6.236, 7.098, 5.359], [9.036, 5.031, 4.016], [2.103, 4.71, 3.931], [1.663, 0.741, 0.013], [5.441, 8.319, 3.099], [6.827, 8.919, 7.542], [0.397, 4.821, 1.63], [6.205, 1.273, 1.629], [8.518, 1.194, 7.613], [9.276, 9.134, 9.187], [5.006, 1.407, 6.852], [0.876, 6.817, 5.585], [1.439, 9.283, 5.73], [1.249, 10.1, 2.653], [8.672, 0.463, 2.266], [5.319, 0.793, 9.096], [9.015, 8.435, 6.481], [1.729, 7.069, 2.933], [4.828, 1.861, 3.864], [9.268, 6.436, 9.049], [6.675, 6.044, 8.148], [1.305, 0.833, 7.538], [5.317, 3.646, 8.564], [4.466, 8.393, 0.363], [9.845, 8.262, 1.172], [4.887, 5.129, 3.584], [3.135, 2.309, 8.635], [8.507, 5.84, 6.643], [8.12, 3.17, 2.008], [8.189, 3.925, 8.728], [4.178, 6.215, 8.971], [4.041, 0.619, 1.488], [9.219, 3.386, 6.072], [6.875, 4.315, 5.387], [2.815, 2.364, 2.426], [2.21, 1.792, 5.185], [5.049, 3.435, 1.587], [3.38, 5.426, 1.407]], "Si": [[1.317, 0.717, 5.951], [5.132, 5.239, 8.101], [7.764, 1.702, 1.572], [8.276, 5.438, 8.319], [4.623, 2.03, 2.294], [3.55, 7.718, 9.261], [0.182, 8.251, 5.475], [4.836, 5.01, 1.978], [8.44, 4.627, 5.435], [5.053, 8.097, 4.628], [1.643, 1.684, 8.888], [4.702, 2.153, 8.315]]}}, "structure_relaxed_by_dft": {"cubic_cell_side_angstrom": 10.167, "positions_angstrom": {"Al": [[5.543, 5.295, 5.125], [8.937, 2.392, 8.931], [7.386, 7.377, 6.666], [8.458, 9.618, 7.75], [8.602, 9.53, 0.682], [5.4, 10.129, 0.523], [5.755, 7.699, 1.459], [0.656, 8.377, 2.61], [0.157, 7.704, 9.676], [1.862, 5.409, 2.178], [5.186, 9.711, 7.413], [8.59, 1.802, 5.961], [5.611, 1.076, 5.145], [1.933, 2.938, 3.896], [2.218, 6.414, 4.564], [9.99, 0.72, 3.467], [9.521, 3.983, 2.69], [2.286, 0.903, 1.597]], "O": [[7.304, 1.168, 5.08], [3.929, 8.706, 8.017], [9.795, 8.71, 4.0], [1.923, 7.663, 9.539], [0.273, 2.492, 3.298], [0.449, 2.74, 9.033], [5.945, 6.005, 1.311], [5.129, 9.492, 5.49], [3.689, 7.281, 4.887], [6.868, 8.997, 0.763], [9.963, 0.877, 5.282], [4.601, 5.176, 6.573], [8.278, 1.314, 0.065], [6.233, 7.08, 5.343], [9.082, 5.035, 4.031], [2.092, 4.713, 3.932], [1.656, 0.758, 0.022], [5.431, 8.301, 3.08], [6.828, 8.904, 7.533], [0.403, 4.786, 1.603], [6.213, 1.271, 1.644], [8.511, 1.197, 7.625], [9.281, 9.153, 9.196], [5.006, 1.386, 6.849], [0.861, 6.83, 5.573], [1.47, 9.291, 5.738], [1.25, 10.097, 2.647], [8.679, 0.474, 2.267], [5.327, 0.791, 9.097], [9.031, 8.444, 6.486], [1.711, 7.051, 2.92], [4.856, 1.86, 3.858], [9.237, 6.451, 9.065], [6.659, 6.034, 8.142], [1.291, 0.821, 7.558], [5.302, 3.646, 8.542], [4.465, 8.395, 0.346], [9.839, 8.255, 1.177], [4.905, 5.128, 3.57], [3.132, 2.301, 8.626], [8.513, 5.841, 6.65], [8.108, 3.171, 2.063], [8.169, 3.93, 8.738], [4.155, 6.217, 8.95], [4.031, 0.646, 1.465], [9.238, 3.379, 6.097], [6.905, 4.282, 5.377], [2.824, 2.383, 2.453], [2.217, 1.804, 5.215], [5.044, 3.43, 1.572], [3.383, 5.43, 1.421]], "Si": [[1.321, 0.724, 5.969], [5.111, 5.24, 8.082], [7.768, 1.723, 1.585], [8.257, 5.441, 8.323], [4.614, 2.041, 2.293], [3.539, 7.726, 9.248], [0.204, 8.274, 5.474], [4.838, 5.006, 1.965], [8.467, 4.616, 5.434], [5.044, 8.078, 4.615], [1.638, 1.694, 8.887], [4.7, 2.145, 8.312]]}}, "run_times": ["a learned potential's quench at 7 K/ps in LAMMPS, 4 melts to a run, 4 runs (403 atoms): 2,763 to 4,296 s each on 4 vCPUs (AMD EPYC, Intel Xeon).", "a learned potential's quench of 6 small cells in LAMMPS (81 atoms): 242 s on 4 vCPUs (AMD EPYC).", "r²SCAN relaxation, 6 runs (81 to 84 atoms): 15 to 86 s each on 16 vCPUs (AMD EPYC, Intel Xeon).", "r²SCAN single point, 6 runs (81 to 84 atoms): 5 to 9 s each on 16 vCPUs (AMD EPYC, Intel Xeon).", "HSE06 single point, 6 runs (81 to 84 atoms): 14 to 52 s each on 16 vCPUs (AMD EPYC, Intel Xeon)."]}